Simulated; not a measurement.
{"film": "amorphous InGaZnO₄ of low density (4.75 g/cm³)", "defect": "one H in an oxygen vacancy", "series": "Single H atoms in oxygen vacancies in amorphous InGaZnO₄ of low density (4.75 g/cm³), from site to site", "method": "Plane-wave PAW DFT in our DFT code, at the one k-point (¼, ¼, ¼) and at the film's own fixed lattice. r²SCAN found the structures, with the middle of a smooth cutoff at 330 eV in the searches and then at 540 eV. HSE06, DD-PBE0 and HISS are single points at those structures, at 510 eV. DD-PBE0 has 1/ε∞ = 0.337 of exact exchange, by the film's calculated ε∞, and HISS is a double range-separated hybrid. An even number of electrons was relaxed without spin, and then tested for a lower magnetic state in r²SCAN, but in the hybrids only at saddles with a narrow gap. \"HSE06, relaxed\" is no single point, but has each structure converged again in HSE06. At each charge DFT relaxed starting structures about the site, and for a full shell that stayed there a learned potential proposed more. The lowest form at the site was taken, which needn't be the lowest in the cell. Where hops were searched, it then settled, step by step, into any lower minimum that it reaches with its electrons kept, either over less than 0.2 eV or, if that minimum is no hop away, by a way no higher than its lowest hop. Values are for the settled form unless they say otherwise. Only forms with the H on metal were searched, and a hydroxyl beside trapped electrons may lie lower. Further electrons count as the defect's if a metal within 4.2 Å of the H has a good share of them, so their trap may be a new bond beside it. Some starts at −1 moved metals or an O by 1 to 3 Å to make room for one, and how fast such a form arises is unknown. The learned potential followed up only the first round of those starts, and only where that gave a new or lower form. A hop moves an O or H by over 1.5 Å to another site, or changes what an H is bonded to. It keeps any trapped electrons at every minimum and saddle on its way, and in r²SCAN has a barrier back of at least 0.15 eV. Its barrier is r²SCAN's highest saddle over the start, with no zero-point energy or correction for images. Where it has several, those within 0.1 eV of that one were tested too, and some lower ones, as where its prefactor is large. Its rate adds the waiting time over any of them that lengthens the wait by a quarter or more in some method. An untested one may still be the slowest. A rate is along that one way, and counts no time in any minimum but the start. A hop's end may fall further. A single hop may be undone, so these aren't the activation energies of diffusion. Climbing-image nudged elastic bands (NEBs) ran towards the likeliest neighbouring minima. A saddle was sought at each hump, and any that converged was relaxed down both sides, until saddles, or NEBs with no hump, joined the two ends, or a few rounds had run. The lowest hops found are given, with each sort of end in turn. Rates are from harmonic transition-state theory with quantum modes and no thermal expansion, times Skodje and Truhlar's tunnelling factor for a parabolic barrier. A prefactor is one saddle's rate divided by exp(−barrier/kT), so it includes the zero-point energy, which the barrier leaves out. Every method's rate has r²SCAN's prefactor, in which any other mode within 15 cm⁻¹ of zero counts as 15. The modes are the whole cell's, at the lower cutoff. Structures and charges are r²SCAN's. In, Ga and Zn count as bonded to O within 2.65, 2.35 and 2.5 Å, and to H within 2.45, 2.2 and 2.25. A bond to O is broken or made if it passes that by 0.15 Å on both sides. Coordinates are in Å from the O, the vacant site, the H or the middle of two H.", "film's_making": "The film is modelled by 8 cubic, periodic and stoichiometric cells of 168 atoms, with no surface and no hydrogen of their own. A learned potential cooled each from a melt, at 10 K/ps from 1,900 to 700 K, in a swollen box that it then released, which left it less dense, with wider voids. r²SCAN relaxed the cells to zero pressure, though a cube keeps a shear stress of about 1 GPa, and aged them: it put a vacancy (neutral, and +2) or a proton at each O, or a hydride beside each metal atom, relaxed, undid that and relaxed again, and kept any form that was over 0.04 eV lower with no O–O or metal–metal bond. A wider search can still find lower ones. A sputtered or ALD film isn't made so, and its structure may differ.", "known_errors": "At 34 sites r²SCAN's search was repeated with twice the effort and another seed. Of their 50 lowest barriers, 37 stayed within 0.05 eV. The rest moved by a median of 24%, and three several-fold, mostly as the defect began in another form. At the full cutoff and with opposite finite differences, 12 hops' r²SCAN prefactors moved by 0.08 of a decade (root mean square; 20%), but the harmonic approximation itself wasn't tested. Converged again in cells eight times as large, in r²SCAN at the lower cutoff, 61 barriers moved by 0.10 eV (root mean square; 12% of their mean), and most where the defect rearranges the film widely. Nine more had saddles whose filled level lay over r²SCAN's conduction edge or within 0.3 eV of it, and at least four of those ionised. Even with their electrons kept at the defect, the nine fell by 25% on average (17% in HSE06 at those structures), and two by over 75%. At the same structures, 31 r²SCAN barriers differed in VASP by 0.05 eV (root mean square; 6%). Against the RPA at the same structures, 36 barriers of defects with H were on average 12% lower in r²SCAN, and 7 to 8% in HSE06 and DD-PBE0, while HISS's scattered by 12%. For 24 of bare vacancies, the root mean square difference was 5% in HSE06 and DD-PBE0, 10% in r²SCAN and 14% in HISS.", "lab_check": "We found no measured barrier or rate that is known to be this defect's, so these values are unchecked. Models of films' anneals and transistors' drift that were built on like calculations have missed their tests against measurements.", "cell": {"atoms": "In24 Ga24 Zn24 O96", "side_Å": 13.92, "film's_density_g/cm³": 4.75}, "site": "cell 1, site 100 (InGaZn2), an O that was chosen at random, apart from its cell's others", "charges": [{"charge": "+1", "start": {"vacant_O_site_in_the_perfect_film": {"its_metals_(and_how_many_O_each_has)": "Ga at 1.91 Å (5 O), Zn at 1.95 Å (4 O), Zn at 1.95 Å (5 O), In at 2.26 Å (5 O)", "Bader_charge_e": -1.31, "electron's_potential_energy_over_the_mean_at_O_eV": 0.35}, "hydrogen_is": "H on metal", "hydrogen": [{"nearest_O_Å": 2.562, "its_metals": "Zn at 1.65 Å (3 O), Zn at 1.68 Å (4 O)", "Bader_charge_e": -0.46}]}, "search": "36 relaxations at neighbouring places, 17 NEBs and 25 saddles", "ionising": "It can give electrons to the conduction band, as it becomes a hydroxyl. In r²SCAN the lowest such way found has its top 1.55 eV over the start. That is only an upper bound, and has no rate, since the band lies well over its true edge at this k-point.", "hops": [{"hop": "from H on metal to a hydroxyl", "saddles_on_the_way": 1, "H_moves_Å": [2.18], "film's_change": {"furthest_move": "In by 0.81 Å", "move_over_0.5_Å": "1 In, 3 O and 2 Zn", "bonds_broken": "2 Zn–O", "bonds_made": "3 In–O and 1 Ga–O"}, "saddle": {"its_unstable_mode_moves_most": "H", "hydrogen": [{"nearest_O_Å": 1.404, "next_O_Å": 2.7, "between_those_O_Å": 3.24, "nearest_O's_metals": "Ga at 1.90 Å (4 O), In at 2.11 Å (6 O), In at 2.35 Å (5 O)", "its_metals": "Zn at 1.74 Å (3 O), Zn at 1.88 Å (2 O)", "Bader_charge_e": 0.04}], "atoms_within_3.5_Å_of_the_moving_H_xyz": "H 0.00 0.00 0.00; O -1.01 0.54 0.81; Zn 1.72 0.01 0.25; Zn 0.38 -0.74 -1.69; In -2.62 0.29 -0.53; O -1.33 -0.10 -2.35; Ga -1.61 -0.77 2.06; O -0.70 -2.26 1.52; O 0.50 2.75 -0.58; O 1.89 1.46 1.75; O 2.27 -1.29 1.69; In -0.03 1.77 2.56; O 3.37 0.31 -0.66; O -2.71 -1.99 -0.88", "imaginary_wavenumber_cm⁻¹": 1101}, "end": {"hydrogen_is": "a hydroxyl", "hydrogen": [{"nearest_O_Å": 0.993, "next_O_Å": 2.53, "between_those_O_Å": 2.95, "nearest_O's_metals": "Ga at 1.95 Å (4 O), In at 2.16 Å (6 O), In at 2.56 Å (5 O)", "Bader_charge_e": 0.53}], "trapped_electrons": {"of_the_highest_filled_level": "Zn with 2 O has 20% (and gains 0.52 e), Zn with 3 O has 18% (and gains 0.54 e)", "closest_of_those_metals": "Zn–Zn at 2.42 Å, against 3.48 in the perfect film"}}, "end_over_the_start_eV": {"r²SCAN": 0.4, "HSE06": 0.49, "DD-PBE0": 0.63, "HISS": 0.76, "HSE06, relaxed": 0.49}, "barrier_eV": {"r²SCAN": 0.86, "HSE06": 1.01, "DD-PBE0": 1.15, "HISS": 1.24, "HSE06, relaxed": 1.0}, "barrier's_range_across_methods": {"eV": 0.38, "percent_of_their_mean": 36}, "zero-point_change_eV": -0.09, "rates": {"100 °C": {"prefactor_THz": 110.0, "log10_of_the_rate_per_second": {"r²SCAN": 2.5, "HSE06": 0.3, "DD-PBE0": -1.4, "HISS": -2.7, "HSE06, relaxed": 0.6}, "range_in_decades": 5.2, "H's_rate_over_D's": 3.1}, "250 °C": {"prefactor_THz": 41.0, "log10_of_the_rate_per_second": {"r²SCAN": 5.3, "HSE06": 3.8, "DD-PBE0": 2.6, "HISS": 1.7, "HSE06, relaxed": 4.0}, "range_in_decades": 3.7, "H's_rate_over_D's": 2.1}, "400 °C": {"prefactor_THz": 27.0, "log10_of_the_rate_per_second": {"r²SCAN": 7.0, "HSE06": 5.8, "DD-PBE0": 4.8, "HISS": 4.1, "HSE06, relaxed": 6.0}, "range_in_decades": 2.9, "H's_rate_over_D's": 1.8}}}, {"hop": "H moves among the metals", "saddles_on_the_way": 1, "H_moves_Å": [4.31], "film's_change": {"furthest_move": "Zn by 1.46 Å", "move_over_0.5_Å": "1 Zn, 1 O and 1 In", "bonds_broken": "2 In–O and 1 Zn–O", "bonds_made": "1 In–O and 1 Ga–O"}, "saddle": {"its_unstable_mode_moves_most": "H", "hydrogen": [{"nearest_O_Å": 2.273, "its_metals": "Zn at 1.58 Å (2 O), In at 2.12 Å (4 O)", "Bader_charge_e": -0.39}], "atoms_within_3.5_Å_of_the_moving_H_xyz": "H 0.00 0.00 0.00; Zn -1.18 -0.93 -0.49; In 1.77 -1.17 -0.02; O 1.52 -0.02 1.69; Zn -0.33 -0.10 2.46; O 0.11 -2.42 -0.65; O -1.33 1.53 -1.56; O -1.00 2.02 1.59; Zn -1.00 2.87 -0.15; O -3.02 -0.63 -0.48; O 2.94 0.04 -1.21; Ga -2.98 1.23 -0.88; O -2.25 -0.33 2.59", "imaginary_wavenumber_cm⁻¹": 164}, "end": {"hydrogen_is": "H on metal", "hydrogen": [{"nearest_O_Å": 2.79, "its_metals": "Zn at 1.55 Å (2 O)", "Bader_charge_e": -0.36}]}, "end_over_the_start_eV": {"r²SCAN": 0.26, "HSE06": 0.39, "DD-PBE0": 0.48, "HISS": 0.58, "HSE06, relaxed": 0.36}, "barrier_eV": {"r²SCAN": 1.08, "HSE06": 1.14, "DD-PBE0": 1.25, "HISS": 1.36, "HSE06, relaxed": 1.1}, "barrier's_range_across_methods": {"eV": 0.28, "percent_of_their_mean": 24}, "zero-point_change_eV": -0.08, "rates": {"100 °C": {"prefactor_THz": 290.0, "log10_of_the_rate_per_second": {"r²SCAN": -0.1, "HSE06": -1.0, "DD-PBE0": -2.4, "HISS": -3.9, "HSE06, relaxed": -0.4}, "range_in_decades": 3.8, "H's_rate_over_D's": 1.2}, "250 °C": {"prefactor_THz": 210.0, "log10_of_the_rate_per_second": {"r²SCAN": 4.0, "HSE06": 3.3, "DD-PBE0": 2.3, "HISS": 1.3, "HSE06, relaxed": 3.7}, "range_in_decades": 2.7, "H's_rate_over_D's": 1.2}, "400 °C": {"prefactor_THz": 190.0, "log10_of_the_rate_per_second": {"r²SCAN": 6.2, "HSE06": 5.7, "DD-PBE0": 4.9, "HISS": 4.1, "HSE06, relaxed": 6.0}, "range_in_decades": 2.1, "H's_rate_over_D's": 1.2}}}, {"hop": "H moves among the metals", "saddles_on_the_way": 1, "H_moves_Å": [3.56], "film's_change": {"furthest_move": "Zn by 0.68 Å", "move_over_0.5_Å": "1 Zn", "bonds_broken": "2 In–O", "bonds_made": "1 In–O"}, "saddle": {"its_unstable_mode_moves_most": "H", "hydrogen": [{"nearest_O_Å": 2.196, "its_metals": "Zn at 1.58 Å (2 O), In at 2.19 Å (4 O)", "Bader_charge_e": -0.43}], "atoms_within_3.5_Å_of_the_moving_H_xyz": "H 0.00 0.00 0.00; Zn 0.37 1.15 -1.02; In -0.94 -1.19 1.58; O 0.68 -2.04 0.45; O -2.36 0.17 0.93; O -1.11 2.28 -0.73; Zn -2.50 0.53 -0.95; O 2.10 1.01 -1.70; Ga 2.40 -1.43 0.76; In 0.54 -2.64 -1.53; O -0.19 -0.14 3.28; O -1.93 0.66 -2.80; In -2.09 2.48 1.22; O -0.28 2.52 2.36", "imaginary_wavenumber_cm⁻¹": 369}, "end": {"hydrogen_is": "H on metal", "hydrogen": [{"nearest_O_Å": 2.317, "its_metals": "Zn at 1.61 Å (3 O), Zn at 2.02 Å (4 O), In at 2.19 Å (4 O)", "Bader_charge_e": -0.45}]}, "end_over_the_start_eV": {"r²SCAN": 0.63, "HSE06": 0.65, "DD-PBE0": 0.67, "HISS": 0.68, "HSE06, relaxed": 0.61}, "barrier_eV": {"r²SCAN": 1.44, "HSE06": 1.53, "DD-PBE0": 1.61, "HISS": 1.67}, "barrier's_range_across_methods": {"eV": 0.23, "percent_of_their_mean": 15}, "zero-point_change_eV": -0.07, "rates": {"100 °C": {"prefactor_THz": 830.0, "log10_of_the_rate_per_second": {"r²SCAN": -4.5, "HSE06": -5.7, "DD-PBE0": -6.8, "HISS": -7.7}, "range_in_decades": 3.2, "H's_rate_over_D's": 1.6}, "250 °C": {"prefactor_THz": 610.0, "log10_of_the_rate_per_second": {"r²SCAN": 0.9, "HSE06": 0.1, "DD-PBE0": -0.7, "HISS": -1.3}, "range_in_decades": 2.3, "H's_rate_over_D's": 1.5}, "400 °C": {"prefactor_THz": 540.0, "log10_of_the_rate_per_second": {"r²SCAN": 4.0, "HSE06": 3.3, "DD-PBE0": 2.7, "HISS": 2.2}, "range_in_decades": 1.8, "H's_rate_over_D's": 1.4}}, "notes": ["At the saddle, relaxing in HSE06 led to another structure, with a move of 0.8 Å, so that has no value."]}]}], "note_on_the_runs": "A run of rough relaxations has up to four, with the time of all and the steps of the longest.", "run_times": ["rough r²SCAN relaxations of a search, in our DFT code, 9 runs (168 atoms): 529 to 833 s each on 8 vCPUs (AMD EPYC).", "rough r²SCAN bands, with their saddles and descents, in our DFT code, 17 runs (168 atoms): 301 to 4,396 s each on 8 vCPUs (AMD EPYC).", "r²SCAN saddle search and single point, in our DFT code, 4 runs (168 atoms): 321 to 438 s each on 8 vCPUs (AMD EPYC, Intel Xeon).", "single points in HSE06, DD-PBE0, HISS, with the search for lower states, in our DFT code, 6 runs (168 atoms): 44 to 60 s each on one H200.", "HSE06 saddle search and single point, in our DFT code, 3 runs (168 atoms): 50 to 59 s each on one H200.", "r²SCAN relaxation and single point, in our DFT code, 3 runs (168 atoms): 283 to 383 s each on 8 vCPUs (AMD EPYC).", "HSE06 relaxation and single point, in our DFT code, 3 runs (168 atoms): 25 to 34 s each on one H200.", "the whole cell's rough r²SCAN force constants, by finite differences, in our DFT code, 4 runs (168 atoms): 199 to 237 s each on one H200."]}